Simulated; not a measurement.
{"formula": "Ti10Ge7", "space_group": "P-31m", "property": "orbital make-up of the electronic states", "method": {"name": "r²SCAN, with Löwdin's projections of the states", "program": "our DFT code", "known_error": "In our tests on 61 crystals, our DFT code and VASP agreed within 0.05 eV on a centre and 1 point on a share nine times in ten, but another choice of orbitals often changes a share by 10 to 60% of itself, and typically moves a centre by 0.1 eV, or by 0.3 for an early metal's d and 0.7 for a metal's p."}, "notes": ["Our DFT code projects the states on free atoms' orbitals, made orthogonal by Löwdin's method, and our own script averages over energy, so counts and shares are approximate.", "A shell's centre is the mean energy of the middle 80% of its filled states, over all its element's atoms, and its marks are the means around their 10% and 90% points. Its count includes its share of the bonds, so a formally empty shell has one too.", "Energies are from the Fermi level, and states are counted down to −17 eV. A shell may have gaps between its marks, so its centre is a mean and needn't be a level. Weight in a distant band can pull a mark far out, and the centre too.", "Densities of states are of both spins, and are converged to about 5%, except beside narrow peaks and in dips. Those at the Fermi level are averaged over about 0.1 eV, so beside a steep edge they take in its tail.", "The rest of the states lies in shells that aren't named, such as most elements' outer s, or in no orbital, as between the atoms. Most metals' empty p shells aren't projected on, so their neighbours' counts and shares take in part of that weight."], "caution": "The crystal's structure or ground state is in some doubt; see the notes after the results.", "structure": {"cell": {"a": 7.674, "c": 5.312}, "sites": [["Ti", "2c", "1/3", "2/3", 0], ["Ti", "2d", "1/3", "2/3", 0.5], ["Ti", "6k", 0.266, 0, 0.2621], ["Ge", "1a", 0, 0, 0], ["Ge", "6k", 0.3886, 0, 0.7525]], "relaxed_in": "r²SCAN", "starting_structure": "a guess, made by putting other elements into another crystal's structure, and relaxing or resizing it with learned potentials"}, "values": {"filled_shells": {"Ti 3d": {"electrons_per_atom": 3.0, "centre_eV": -1.58, "lower_mark_eV": -4.9, "upper_mark_eV": -0.3}, "Ge 4s": {"electrons_per_atom": 1.4, "centre_eV": -9.02, "lower_mark_eV": -10.4, "upper_mark_eV": -6.0}, "Ge 4p": {"electrons_per_atom": 3.2, "centre_eV": -3.01, "lower_mark_eV": -5.4, "upper_mark_eV": -1.3}}, "states_at_the_fermi_level_per_eV_per_atom": 0.52, "mean_states_per_eV_per_atom_in_ranges_from_the_fermi_level": {"−1.5 to 0 eV": 0.77, "−0.3 to 0 eV": 0.7, "0 to 0.3 eV": 0.53, "0 to 1.5 eV": 0.64}, "shares_at_the_fermi_level_percent": {"Ti 3d": 90, "Ge 4p": 5, "the rest": 4}, "states_at_the_fermi_level_per_eV_per_atom_of_its_element": {"Ti 3d": 0.79, "Ge 4s": 0.003, "Ge 4p": 0.068}}, "ground_state": {"method": "r²SCAN", "program": "our DFT code", "energy_above_hull_meV_per_atom": 5, "magnetic_order": "antiferromagnetic", "kind_of_order_is_decided_in_this_method": false}, "notes_on_the_results": {"notes": ["Within 1.5 eV of the Fermi level the density of states, per eV and atom and averaged over about 0.1 eV, is highest (1.09) at the upper end of that range. Within 1.5 eV of the Fermi level it is lowest (0.51) at +0.05 eV.", "The remaining notes are on the crystal's structure and ground state.", "The magnetic order is undecided, since the lowest states are too close to rank with confidence. Only some starts reach its moments, and DFT often gives such a metal moments that the real one lacks, so this one's may not be real."]}, "run_times": {"this_property": ["Our DFT code, r²SCAN single point with density of states (34 atoms, 144 k-points, 700-point k-mesh for the density of states, spin-polarised): 13 min on 16 vCPUs (AMD EPYC)."]}}